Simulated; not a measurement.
{"property": "how strain changes a point defect's energies", "host": "rutile GeO2", "formula": "GeO2", "defect": "F on a site of O paired with Ga on a site of Ge", "symbol": "F_O–Ga_Ge", "method": "Plane-wave PAW DFT, in a supercell of 144 sites with one k-point away from Γ, Gaussian smearing of 0.01 eV and no symmetry, at 0 K and without vibrations, dispersion or spin–orbit coupling. Each charge starts from its own lowest site, structure and spin, which a search of many sites, rebonded shapes and random moves had found in r²SCAN and HSE06, without strain and with an older build. HSE06 relaxed the atoms to 0.005 eV/Å without strain, and to 0.01 at each strain of the series. DD-r²SCAN and r²SCAN each moved the atoms again, without strain. Each method has its own lattice and elastic constants, and its cutoff's middle is 510 eV in HSE06, 570 eV in DD-r²SCAN and 570 eV in r²SCAN. DD-r²SCAN is a dielectric-dependent global hybrid on r²SCAN, whose 24.9% of exact exchange is the inverse of r²SCAN's optical permittivity. G₀W₀ gives only the slope of the host's gap, on r²SCAN's orbitals and lattice and among 4×4×4 k-points, and warned that its gap or screening isn't converged. Each relaxed cell was searched for lower electronic states. A strained one starts from the unstrained structure and magnetic order, so another form may come lower under strain. Dipoles come from the stress less the perfect supercell's, averaged over the defect's own symmetry.", "known_error": "Against measurements, and as a share of their mean size, HSE06 missed the volumes of 12 dopants in Si, Ge, GaAs and diamond by 20% on average, the pressure shifts of 16 levels in Si, Ge, GaAs and InP by 19%, and the traceless dipoles of 6 defects in Si and diamond by 26%, with every clear sign right. Most of those levels' shifts are largely the band's own. No other host was checked, and so no oxide or nitride.", "definitions": "Strain and stress are positive in tension. The conventional cell's a lies along x and its b in the plane of x and y, and tensors are listed as xx, yy, zz, yz, xz and xy. The elastic dipole is minus the formation energy's slope in the strain, with the atoms' chemical potentials fixed. The relaxation volume is that energy's slope in the pressure, where 1 Å³ is 6.24 meV/GPa. It's the crystal's change of volume at a fixed number of sites. An atom's listed neighbours are only its nearest, and may leave out bonds that are over about a tenth longer. Under biaxial strain the crystal is a film on the named plane with a free face, and under uniaxial stress a bar along the named direction with free sides, both by linear elasticity. The values hold only for the printed form and its copies under the host's symmetry. Any form on an unlike site or along an unlike bond wasn't strained, though it can lie close in energy and have slopes of the other sign.", "notes": [], "host_crystal": {"space_group": "P4_2/mnm", "a_b_c_Å": {"HSE06": [4.408, 4.408, 2.861], "DD-r²SCAN": [4.369, 4.369, 2.844], "r²SCAN": [4.412, 4.412, 2.87]}, "volume_per_atom_Å3": {"HSE06": 9.27, "DD-r²SCAN": 9.05, "r²SCAN": 9.31}, "bulk_modulus_GPa": {"HSE06": 244, "DD-r²SCAN": 274, "r²SCAN": 241}, "elastic_constants_in_HSE06_GPa": {"C11": 330, "C12": 179, "C13": 183, "C33": 603, "C44": 158, "C66": 261}, "band_gap_eV": {"HSE06": 3.85, "DD-r²SCAN": 5.43, "r²SCAN": 2.5}, "gap_under_pressure_meV_per_GPa": {"HSE06": 52.8, "DD-r²SCAN": 52.1, "r²SCAN": 51.4, "G₀W₀": 64.3}}, "states": [{"charge": 0, "net_spin_μB": 0, "structure_in_HSE06": {"point_group_within_0.1_Å": "m", "in_words": "One Ga has 5 O at 1.87 to 1.95 Å and 1 F at 2.07 Å, and lies on a site of Ge, which in the perfect crystal has 6 neighbours at a mean 1.88 Å. One F has 2 Ge at 1.97 to 2.04 Å and 1 Ga at 2.07 Å, and lies on a site of O, which in the perfect crystal has 3 neighbours at a mean 1.88 Å.", "nearest_atoms_Å": ["F -0.48 -0.48 -0.78", "Ga 0.47 0.47 0.78", "O 1.29 1.29 2.25", "O 1.26 1.26 -0.77", "O -0.46 -0.46 2.19", "O -0.98 1.77 0.71", "O 1.77 -0.98 0.71", "Ge 0.48 0.48 -2.21", "Ge -1.92 -1.92 -0.71"]}, "Bader_charges_and_volumes_in_HSE06": "Ga +2.10 e and 6.6 Å³; F -0.79 e and 10.2 Å³; the perfect host's Ge +2.64 e and 5.9 Å³; the perfect host's O -1.32 e and 11.0 Å³", "elastic_dipole_eV": {"HSE06": [5.7, 5.7, 6.8, -0.4, -0.4, 3.7], "DD-r²SCAN": [5.8, 5.8, 7.0, -0.4, -0.4, 3.7], "r²SCAN": [5.2, 5.2, 6.2, -0.4, -0.4, 3.5]}, "relaxation_volume_Å3": {"HSE06": 3.8, "DD-r²SCAN": 3.5, "r²SCAN": 3.6}, "slopes_of_the_formation_energy": {"meV_per_%_of_biaxial_strain": {"(0 0 1)": {"HSE06": -72, "DD-r²SCAN": -74, "r²SCAN": -66}}, "meV_per_%_of_strain_under_uniaxial_stress": {"[1 0 0]": {"HSE06": -20, "DD-r²SCAN": -19, "r²SCAN": -18}}}}], "agreement_of_the_methods": "Each of the defect's volumes and slopes has 3 methods. Of the 3 that aren't close to zero, they agree on every sign, and their range is a median 10% of the largest size.", "series_in_HSE06": {"hydrostatic_pressure": {"volume_change_%": [-1.5, 0.0, 1.5], "pressure_GPa": [3.84, 0.0, -3.49], "band_gap_eV": [4.052, 3.854, 3.665], "charge_0": {"change_in_formation_energy_meV": [88, 0, -88], "mean_distance_from_Ga_to_its_5_nearest_O_Å": [1.91, 1.92, 1.93], "mean_distance_from_F_to_its_2_nearest_Ge_Å": [1.991, 2.006, 2.022]}}, "biaxial_strain_on_(0 0 1)": {"strain_%": [-2.0, -1.0, 0.0, 1.0, 2.0], "stress_GPa": [-8.97, -4.23, 0.0, 3.73, 6.98], "volume_change_per_unit_strain": 1.39, "band_gap_eV": [4.126, 3.977, 3.854, 3.756, 3.685], "charge_0": {"change_in_formation_energy_meV": [140, 71, 0, -74, -152], "mean_distance_from_Ga_to_its_5_nearest_O_Å": [1.902, 1.911, 1.92, 1.929, 1.939], "mean_distance_from_F_to_its_2_nearest_Ge_Å": [1.972, 1.989, 2.006, 2.027, 2.053]}}, "uniaxial_stress_along_[1 0 0]": {"strain_%": [-1.0, 0.0, 1.0], "stress_GPa": [-2.19, 0.0, 2.19], "volume_change_per_unit_strain": 0.38, "band_gap_eV": [3.891, 3.854, 3.829], "charge_0": {"change_in_formation_energy_meV": [19, 0, -21], "mean_distance_from_Ga_to_its_5_nearest_O_Å": [1.918, 1.92, 1.923], "mean_distance_from_F_to_its_2_nearest_Ge_Å": [2.001, 2.006, 2.012]}}}, "run_times": ["HSE06 relaxation and search for lower states of the perfect supercell, in the DFT code (144 atoms): 21 s on one H200.", "HSE06 relaxation and search for lower states, in the DFT code (144 atoms): 26 s on one H100.", "HSE06 relaxations and searches for lower states under strain of the perfect supercell, in the DFT code, 2 runs (144 atoms): 35 to 42 s each on one H200.", "HSE06 relaxations and searches for lower states under strain of the perfect supercell, in the DFT code (144 atoms): 75 s on one H100.", "HSE06 relaxations and searches for lower states under strain, in the DFT code (144 atoms): 150 s on one H100.", "DD-r²SCAN relaxation and search for lower states of the perfect supercell, in the DFT code (144 atoms): 28 s on one H200.", "DD-r²SCAN relaxation and search for lower states, in the DFT code (144 atoms): 33 s on one H100.", "r²SCAN relaxation and search for lower states of the perfect supercell, in the DFT code (144 atoms): 155 s on 8 vCPUs (Intel Xeon).", "r²SCAN relaxation and search for lower states, in the DFT code (144 atoms): 150 s on 8 vCPUs (AMD EPYC 9755)."]}